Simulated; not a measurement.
{"formula": "NiV2S5", "space_group": "Cmcm", "property": "orbital make-up of the electronic states", "method": {"name": "r²SCAN+rVV10, with Löwdin's projections of the states", "program": "our DFT code", "known_error": "In our tests on 61 crystals, our DFT code and VASP agreed within 0.05 eV on a centre and 1 point on a share nine times in ten, but another choice of orbitals often changes a share by 10 to 60% of itself, and typically moves a centre by 0.1 eV, or by 0.3 for an early metal's d and 0.7 for a metal's p."}, "notes": ["Our DFT code projects the states on free atoms' orbitals, made orthogonal by Löwdin's method, and our own script averages over energy, so counts and shares are approximate.", "A shell's centre is the mean energy of the middle 80% of its filled states, over all its element's atoms, and its marks are the means around their 10% and 90% points. Its count includes its share of the bonds, so a formally empty shell has one too.", "Energies are from the Fermi level, and states are counted down to −12 eV, or −17 for V 3d and S 3p. A shell may have gaps between its marks, so its centre is a mean and needn't be a level. Weight in a distant band can pull a mark far out, and the centre too.", "Densities of states are of both spins, and are converged to about 5%, except beside narrow peaks and in dips. Those at the Fermi level are averaged over about 0.1 eV, so beside a steep edge they take in its tail.", "The rest of the states lies in shells that aren't named, such as most elements' outer s, or in no orbital, as between the atoms. Most metals' empty p shells aren't projected on, so their neighbours' counts and shares take in part of that weight."], "caution": "The crystal's structure or ground state is in some doubt; see the notes after the results.", "values": {"filled_shells": {"Ni 3d": {"electrons_per_atom": 8.6, "centre_eV": -2.64, "lower_mark_eV": -4.8, "upper_mark_eV": -0.8}, "V 3d": {"electrons_per_atom": 3.8, "centre_eV": -2.94, "lower_mark_eV": -7.0, "upper_mark_eV": -0.7}, "S 3p": {"electrons_per_atom": 4.4, "centre_eV": -3.6, "lower_mark_eV": -5.7, "upper_mark_eV": -1.1}}, "states_at_the_fermi_level_per_eV_per_atom": 0.15, "mean_states_per_eV_per_atom_in_ranges_from_the_fermi_level": {"−1.5 to 0 eV": 0.65, "−0.3 to 0 eV": 0.27, "0 to 0.3 eV": 0.25, "0 to 1.5 eV": 0.84}, "shares_at_the_fermi_level_percent": {"V 3d": 50, "S 3p": 34, "Ni 3d": 12, "the rest": 4}, "states_at_the_fermi_level_per_eV_per_atom_of_its_element": {"Ni 3d": 0.14, "V 3d": 0.3, "S 3p": 0.081}}, "structure": {"cell": {"a": 3.205, "b": 12.028, "c": 14.551}, "sites": [["Ni", "4c", 0, 0.191, 0.25], ["V", "8f", 0, 0.2811, 0.607], ["S", "4c", 0, 0.8137, 0.25], ["S", "8f", 0, 0.0824, 0.1327], ["S", "8f", 0, 0.3467, 0.0498]], "relaxed_in": "r²SCAN+rVV10", "starting_structure": "a guess, made by putting other elements into another crystal's structure, and relaxing or resizing it with learned potentials"}, "ground_state": {"method": "r²SCAN+rVV10", "program": "our DFT code", "energy_above_hull_meV_per_atom": 103, "magnetic_order": "antiferromagnetic"}, "notes_on_the_results": {"notes": ["Within 1.5 eV of the Fermi level the density of states, per eV and atom and averaged over about 0.1 eV, is highest (1.24) at +1.00 eV. Within 1.5 eV of the Fermi level it is lowest (0.14) at −0.05 eV.", "The remaining notes are on the crystal's structure and ground state.", "DFT often gives a metal weak moments that the real one lacks, so this one's may not be real.", "The ground state's bands, in r²SCAN+rVV10, touch or overlap only slightly, and that functional can close a real gap."]}, "run_times": {"this_property": ["Our DFT code, r²SCAN+rVV10 single point with density of states (16 atoms, 363 k-points, 2,205-point k-mesh for the density of states, spin-polarised): 5.7 min on 16 vCPUs (AMD EPYC)."]}}